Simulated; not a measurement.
{"formula": "CaRh5Sb2", "space_group": "Immm", "property": "orbital make-up of the electronic states", "method": {"name": "r²SCAN, with Löwdin's projections of the states", "program": "our DFT code", "known_error": "In our tests on 61 crystals, our DFT code and VASP agreed within 0.05 eV on a centre and 1 point on a share nine times in ten, but another choice of orbitals often changes a share by 10 to 60% of itself, and typically moves a centre by 0.1 eV, or by 0.3 for an early metal's d and 0.7 for a metal's p."}, "notes": ["Our DFT code projects the states on free atoms' orbitals, made orthogonal by Löwdin's method, and our own script averages over energy, so counts and shares are approximate.", "A shell's centre is the mean energy of the middle 80% of its filled states, over all its element's atoms, and its marks are the means around their 10% and 90% points. Its count includes its share of the bonds, so a formally empty shell has one too.", "Energies are from the Fermi level, and states are counted down to −12 eV, or −17 for Sb 5s and Sb 5p. A shell may have gaps between its marks, so its centre is a mean and needn't be a level. Weight in a distant band can pull a mark far out, and the centre too.", "Densities of states are of both spins, and are converged to about 5%, except beside narrow peaks and in dips. Those at the Fermi level are averaged over about 0.1 eV, so beside a steep edge they take in its tail.", "The rest of the states lies in shells that aren't named, such as most elements' outer s, or in no orbital, as between the atoms. Most metals' empty p shells aren't projected on, so their neighbours' counts and shares take in part of that weight.", "The empty d shell of Ca is projected on for the shares, and not for the counts.", "The d shell of Ca is wide enough to take in part of the neighbours' states, so its weight at the Fermi level can be too high.", "These states are calculated without spin–orbit coupling, which would split Sb 5p."], "structure": {"cell": {"a": 3.913, "b": 7.231, "c": 10.327}, "sites": [["Ca", "2a", 0, 0, 0], ["Rh", "2d", 0.5, 0, 0.5], ["Rh", "8l", 0, 0.1921, 0.3641], ["Sb", "4j", 0.5, 0, 0.2525]], "relaxed_in": "r²SCAN", "starting_structure": "a guess, made by putting other elements into a known structure and scaling its cell"}, "values": {"filled_shells": {"Rh 4d": {"electrons_per_atom": 8.5, "centre_eV": -2.3, "lower_mark_eV": -4.5, "upper_mark_eV": -0.6}, "Sb 5s": {"electrons_per_atom": 1.5, "centre_eV": -10.48, "lower_mark_eV": -11.3, "upper_mark_eV": -5.4}, "Sb 5p": {"electrons_per_atom": 3.3, "centre_eV": -4.4, "lower_mark_eV": -5.8, "upper_mark_eV": -1.6}}, "states_at_the_fermi_level_per_eV_per_atom": 0.78, "mean_states_per_eV_per_atom_in_ranges_from_the_fermi_level": {"−1.5 to 0 eV": 1.27, "−0.3 to 0 eV": 0.99, "0 to 0.3 eV": 0.61, "0 to 1.5 eV": 0.5}, "shares_at_the_fermi_level_percent": {"Rh 4d": 78, "Sb 5p": 8, "Ca 3d": 4, "Sb 5s": 2, "the rest": 8}, "states_at_the_fermi_level_per_eV_per_atom_of_its_element": {"Ca 3d": 0.23, "Rh 4d": 0.97, "Sb 5s": 0.062, "Sb 5p": 0.26}}, "ground_state": {"method": "r²SCAN", "program": "our DFT code", "energy_above_hull_meV_per_atom": 123, "magnetic_order": "none"}, "notes_on_the_results": {"notes": ["Within 1.5 eV of the Fermi level the density of states, per eV and atom and averaged over about 0.1 eV, is highest (1.63) at −1.05 eV. Within 1.5 eV of the Fermi level it is lowest (0.32) at +0.85 eV."]}, "run_times": {"this_property": ["Our DFT code, r²SCAN single point with density of states, 2 runs (8 atoms, 10×10×10 k-mesh, 19×19×19 k-mesh for the density of states): 49 to 62 s each on 16 vCPUs (AMD EPYC).", "Of these, the runs added for the analysis of the shells (methods run: r²SCAN) used 13 vCPU-minutes.", "Of these, the runs added for the analysis of the Fermi level (methods run: r²SCAN) used 17 vCPU-minutes.", "A calculation may also rest on runs that weren't added for it."]}}